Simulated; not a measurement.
{"series": "Ordered monolayers: R–SH → RS* + H*; bare MgO(100); 4.55 molecules per nm²", "what_changes": "the tail", "about": "These values are gathered from the members' own records, and the series may have further members that aren't given here. A pair of members is compared in the methods that have both. The methods disagree on it if two put it in opposite orders, each by more than any stated margin, and it's otherwise too close to tell if one is within that margin. Signs are counted likewise. A percentage is null where the mean size is within the margin. Agreement between methods doesn't show that they're right.", "quantities": [{"quantity": "the energy of the equation, per molecule, in eV", "methods_and_checks": ["Plane-wave PAW DFT in VASP 6.6.1, at 0 K with no vibrations. rev-vdW-DF2 relaxed the structures, and r²SCAN+rVV10, optB88-vdW and BEEF-vdW are single points on those. These calculations missed our marks against measured monolayers, as their changes of work function are off by 69 to 87%, mostly too negative, and their energies are unchecked. A second, harder search of 55 random layers found a packing over 0.1 eV lower for 3 of them, by up to 0.3 eV (16%). It moved their changes of work function, which depend strongly on the packing, by about 0.14 eV (12%) on average, and by up to 1.6 eV."], "members": [{"member": "R = butyl", "note": "Protons moved as it relaxed. In each cell the molecules have given 1 to the face, where by the equation they give 2. The values are of the relaxed structure.", "rev-vdW-DF2": -0.81, "r²SCAN+rVV10": -0.91, "optB88-vdW": -0.99, "BEEF-vdW": -0.56}, {"member": "R = phenyl", "note": "Protons moved as it relaxed. In each cell the molecules have given 1 to the face, where by the equation they give 2. The values are of the relaxed structure.", "rev-vdW-DF2": -0.85, "r²SCAN+rVV10": -0.99, "optB88-vdW": -1.05, "BEEF-vdW": -0.5}, {"member": "R = octyl", "note": "Protons moved as it relaxed. In each cell the molecules have given 1 to the face, where by the equation they give 2. The values are of the relaxed structure.", "rev-vdW-DF2": -1.17, "r²SCAN+rVV10": -1.26, "optB88-vdW": -1.5, "BEEF-vdW": -0.82}, {"member": "R = dodecyl", "note": "Protons moved as it relaxed. In each cell the molecules have given 1 to the face, where by the equation they give 2. The values are of the relaxed structure.", "rev-vdW-DF2": -1.46, "r²SCAN+rVV10": -1.59, "optB88-vdW": -1.93, "BEEF-vdW": -1.01}, {"member": "R = octadecyl", "note": "Protons moved as it relaxed. In each cell the molecules have given 1 to the face, where by the equation they give 2. The values are of the relaxed structure.", "rev-vdW-DF2": -2.0, "r²SCAN+rVV10": -2.14, "optB88-vdW": -2.69, "BEEF-vdW": -1.36}], "agreement": {"margin": 0.1, "all methods": {"on_each_member's_sign": {"agree": 5, "disagree": 0}, "on_each_pair's_order": {"agree": 9, "disagree": 0, "too_close_to_tell": 1}}, "r²SCAN+rVV10 against rev-vdW-DF2": {"on_each_member's_sign": {"agree": 5, "disagree": 0}, "on_each_pair's_order": {"agree": 9, "disagree": 0, "too_close_to_tell": 1}, "mean_difference": -0.12, "mean_absolute_difference_as_percent_of_the_mean_size": 9.5, "mean_absolute_difference_in_changes_between_members_as_percent_of_their_mean_size": 4.7}, "optB88-vdW against rev-vdW-DF2": {"on_each_member's_sign": {"agree": 5, "disagree": 0}, "on_each_pair's_order": {"agree": 9, "disagree": 0, "too_close_to_tell": 1}, "mean_difference": -0.374, "mean_absolute_difference_as_percent_of_the_mean_size": 29.7, "mean_absolute_difference_in_changes_between_members_as_percent_of_their_mean_size": 43.1}, "BEEF-vdW against rev-vdW-DF2": {"on_each_member's_sign": {"agree": 5, "disagree": 0}, "on_each_pair's_order": {"agree": 9, "disagree": 0, "too_close_to_tell": 1}, "mean_difference": 0.408, "mean_absolute_difference_as_percent_of_the_mean_size": 32.4, "mean_absolute_difference_in_changes_between_members_as_percent_of_their_mean_size": 29.4}}}, {"quantity": "the change of work function, in eV", "methods_and_checks": ["Plane-wave PAW DFT in VASP 6.6.1, at 0 K with no vibrations. rev-vdW-DF2 relaxed the structures, and r²SCAN+rVV10, optB88-vdW and BEEF-vdW are single points on those. These calculations missed our marks against measured monolayers, as their changes of work function are off by 69 to 87%, mostly too negative, and their energies are unchecked. A second, harder search of 55 random layers found a packing over 0.1 eV lower for 3 of them, by up to 0.3 eV (16%). It moved their changes of work function, which depend strongly on the packing, by about 0.14 eV (12%) on average, and by up to 1.6 eV."], "members": [{"member": "R = butyl", "note": "Protons moved as it relaxed. In each cell the molecules have given 1 to the face, where by the equation they give 2. The values are of the relaxed structure.", "rev-vdW-DF2": 0.63, "r²SCAN+rVV10": 0.68, "optB88-vdW": 0.65, "BEEF-vdW": 0.71}, {"member": "R = phenyl", "note": "Protons moved as it relaxed. In each cell the molecules have given 1 to the face, where by the equation they give 2. The values are of the relaxed structure.", "rev-vdW-DF2": 0.48, "r²SCAN+rVV10": 0.5, "optB88-vdW": 0.49, "BEEF-vdW": 0.57}, {"member": "R = octyl", "note": "Protons moved as it relaxed. In each cell the molecules have given 1 to the face, where by the equation they give 2. The values are of the relaxed structure.", "rev-vdW-DF2": 0.69, "r²SCAN+rVV10": 0.74, "optB88-vdW": 0.7, "BEEF-vdW": 0.76}, {"member": "R = dodecyl", "note": "Protons moved as it relaxed. In each cell the molecules have given 1 to the face, where by the equation they give 2. The values are of the relaxed structure.", "rev-vdW-DF2": 0.51, "r²SCAN+rVV10": 0.56, "optB88-vdW": 0.53, "BEEF-vdW": 0.58}, {"member": "R = octadecyl", "note": "Protons moved as it relaxed. In each cell the molecules have given 1 to the face, where by the equation they give 2. The values are of the relaxed structure.", "rev-vdW-DF2": 0.62, "r²SCAN+rVV10": 0.66, "optB88-vdW": 0.64, "BEEF-vdW": 0.72}], "agreement": {"margin": 0.3, "all methods": {"on_each_member's_sign": {"agree": 5, "disagree": 0}, "on_each_pair's_order": {"agree": 0, "disagree": 0, "too_close_to_tell": 10}}, "r²SCAN+rVV10 against rev-vdW-DF2": {"on_each_member's_sign": {"agree": 5, "disagree": 0}, "on_each_pair's_order": {"agree": 0, "disagree": 0, "too_close_to_tell": 10}, "mean_difference": 0.042, "mean_absolute_difference_as_percent_of_the_mean_size": 7.2, "mean_absolute_difference_in_changes_between_members_as_percent_of_their_mean_size": null}, "optB88-vdW against rev-vdW-DF2": {"on_each_member's_sign": {"agree": 5, "disagree": 0}, "on_each_pair's_order": {"agree": 0, "disagree": 0, "too_close_to_tell": 10}, "mean_difference": 0.016, "mean_absolute_difference_as_percent_of_the_mean_size": 2.7, "mean_absolute_difference_in_changes_between_members_as_percent_of_their_mean_size": null}, "BEEF-vdW against rev-vdW-DF2": {"on_each_member's_sign": {"agree": 5, "disagree": 0}, "on_each_pair's_order": {"agree": 0, "disagree": 0, "too_close_to_tell": 10}, "mean_difference": 0.082, "mean_absolute_difference_as_percent_of_the_mean_size": 14.0, "mean_absolute_difference_in_changes_between_members_as_percent_of_their_mean_size": null}}}]}